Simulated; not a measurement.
{"series": "Adsorption of CHF3 on hydroxylated HfO₂", "what_changes": "its form and face", "about": "These values are gathered from the members' own records, and the series may have further members that aren't given here. A pair of members is compared in the methods that have both. The methods disagree on it if two put it in opposite orders, each by more than any stated margin, and it's otherwise too close to tell if one is within that margin. Signs are counted likewise. A percentage is null where the mean size is within the margin. Agreement between methods doesn't show that they're right.", "quantities": [{"quantity": "adsorption energy, in eV", "methods_and_checks": ["Plane-wave PAW DFT, with one adsorbate in a periodic slab's cell. A learned potential proposed the poses, r²SCAN+rVV10 relaxed the best, and the other functionals took its lowest structure, which they relaxed again on metals and left as it was elsewhere, so another form may be lower in them. Each value is for the lowest structure found in which the adsorbate stays whole, counted from the clean slab and the free adsorbate, and is negative for binding. A member that reacted in every start, or in effect in its lowest structure, is missing. Reactions weren't searched for and no barrier was calculated, so a member with no remark on a lower product may be only metastable too. Members can also differ in their cell, as each one's coverage shows, and unlike surfaces in their slab's thickness and in how fully they're ended."], "members": [{"member": "hydroxylated monoclinic HfO₂(-111), with 2.3 terminal OH and 2.3 bridging OH per nm²", "note": "0.8 per nm²; F bonded to the surface's Hf at 2.45 Å; its class is unchecked against measurements", "r²SCAN+rVV10": -0.68, "rev-vdW-DF2": -0.51, "RPBE-D3": -0.41, "HSE06-D3": -0.56, "ωB97M-V": -0.68}, {"member": "hydroxylated monoclinic HfO₂(001), with 7.6 bridging OH per nm²", "note": "0.9 per nm²; F bonded to the surface's Hf at 2.59 Å; its class is unchecked against measurements", "r²SCAN+rVV10": -0.5, "rev-vdW-DF2": -0.34, "RPBE-D3": -0.25, "HSE06-D3": -0.37, "ωB97M-V": -0.49}, {"member": "amorphous HfO₂ with 6.7 OH per nm²", "note": "0.8 per nm²; F bonded to the surface's Hf at 2.69 Å, reaching below the outermost atoms; its class is unchecked against measurements", "r²SCAN+rVV10": -0.68, "rev-vdW-DF2": -0.51, "RPBE-D3": -0.46, "HSE06-D3": -0.56, "ωB97M-V": -0.7}], "agreement": {"margin": 0.05, "all methods": {"on_each_member's_sign": {"agree": 3, "disagree": 0}, "on_each_pair's_order": {"agree": 2, "disagree": 0, "too_close_to_tell": 1}}, "rev-vdW-DF2 against r²SCAN+rVV10": {"on_each_member's_sign": {"agree": 3, "disagree": 0}, "on_each_pair's_order": {"agree": 2, "disagree": 0, "too_close_to_tell": 1}, "mean_difference": 0.167, "mean_absolute_difference_as_percent_of_the_mean_size": 26.9, "mean_absolute_difference_in_changes_between_members_as_percent_of_their_mean_size": 5.6}, "RPBE-D3 against r²SCAN+rVV10": {"on_each_member's_sign": {"agree": 3, "disagree": 0}, "on_each_pair's_order": {"agree": 2, "disagree": 0, "too_close_to_tell": 1}, "mean_difference": 0.247, "mean_absolute_difference_as_percent_of_the_mean_size": 39.8, "mean_absolute_difference_in_changes_between_members_as_percent_of_their_mean_size": 27.8}, "HSE06-D3 against r²SCAN+rVV10": {"on_each_member's_sign": {"agree": 3, "disagree": 0}, "on_each_pair's_order": {"agree": 2, "disagree": 0, "too_close_to_tell": 1}, "mean_difference": 0.123, "mean_absolute_difference_as_percent_of_the_mean_size": 19.9, "mean_absolute_difference_in_changes_between_members_as_percent_of_their_mean_size": 5.6}, "ωB97M-V against r²SCAN+rVV10": {"on_each_member's_sign": {"agree": 3, "disagree": 0}, "on_each_pair's_order": {"agree": 2, "disagree": 0, "too_close_to_tell": 1}, "mean_difference": -0.00333, "mean_absolute_difference_as_percent_of_the_mean_size": 1.6, "mean_absolute_difference_in_changes_between_members_as_percent_of_their_mean_size": 16.7}}}]}